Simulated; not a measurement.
{"film": "amorphous InGaZnO₄", "defect": "one added F", "series": "Added F atoms in amorphous InGaZnO₄, from site to site", "method": "Plane-wave PAW DFT in our DFT code, at the one k-point (¼, ¼, ¼) and at the film's own fixed lattice. r²SCAN found the structures, with the middle of a smooth cutoff at 330 eV in the searches and then at 540 eV. HSE06, DD-PBE0 and HISS are single points at those structures, at 510 eV. DD-PBE0 has 1/ε∞ = 0.276 of exact exchange, by the film's calculated ε∞, and HISS is a double range-separated hybrid. An even number of electrons was relaxed without spin, and then tested for a lower magnetic state in r²SCAN, but not in the hybrids. \"HSE06, relaxed\" is no single point, but has each structure converged again in HSE06. At each charge DFT relaxed starting structures about the site. Where a first round of those gave a form of the wanted sort, with an even number of electrons, a learned potential proposed more. The lowest form of that sort was taken, which needn't be the lowest in the cell. Where hops were searched, it then settled, step by step, into any lower minimum that it reaches with its charge kept, either over less than 0.2 eV or, if that minimum is no hop away, by a way no higher than its lowest hop. The film wasn't annealed about it. Only the ion F⁻ was searched, between the film's atoms or in the place of an O that it pushes out. The first starts lay within about 3.5 Å of the chosen O, and were followed wherever they relaxed to. A hop moves the defect by over 1.5 Å, or changes which anions are bonded to each other. It keeps its charge all the way, and in r²SCAN has a barrier back of at least 0.15 eV. Ways on which the charge leaves for a band weren't aimed at, and don't count. A move of under 2.5 Å counts only if the ion both loses a metal and gains one. Changing places with an O was hardly searched. A hop may only cross the void that it's in, and leaving that can take several times as much, so the lowest doesn't show how mobile it is. A hop's barrier is r²SCAN's highest saddle over the start, with no zero-point energy or correction for images. Where it has several, those within 0.1 eV of that one were tested too, and some lower ones, as where its prefactor is large. Its rate adds the waiting time over any of them that lengthens the wait by a quarter or more in some method. An untested one may still be the slowest. A rate is along that one way, and counts no time in any minimum but the start. A hop's end may fall further. A single hop may be undone, so these aren't the activation energies of diffusion. Climbing-image nudged elastic bands (NEBs) ran towards the likeliest neighbouring minima. A saddle was sought at each hump, and any that converged was relaxed down both sides, until saddles, or NEBs with no hump, joined the two ends, or a few rounds had run. The lowest hops found are given, with each sort of end in turn. Rates are from harmonic transition-state theory with quantum modes and no thermal expansion, times Skodje and Truhlar's tunnelling factor for a parabolic barrier. A prefactor is one saddle's rate divided by exp(−barrier/kT), so it includes the zero-point energy, which the barrier leaves out. Every method's rate has r²SCAN's prefactor, in which any other mode within 15 cm⁻¹ of zero counts as 15. The modes are the whole cell's, at the lower cutoff. Structures and charges are r²SCAN's. A way that was still unjoined after a few rounds of NEBs was dropped, unless those put it under every joined hop, in which case more were run. In, Ga and Zn count as bonded to O, F or N within 2.65, 2.35 and 2.5 Å, and to Cl within 0.35 more. Two anions are bonded within 2.1 Å, or 2.3 with Cl. A metal's count of O leaves out an added O₂. Its bond to O is broken or made if it passes that length by 0.15 Å on both sides.", "film's_making": "The film is modelled by 8 cubic, periodic and stoichiometric cells of 168 atoms, with no surface and no hydrogen of their own. A learned potential cooled each from a melt, at 10 K/ps from 1,900 to 700 K, at no pressure. r²SCAN relaxed the cells to zero pressure, though a cube keeps a shear stress of about 1 GPa, and aged them: it put a vacancy (neutral, and +2) or a proton at each O, or a hydride beside each metal atom, relaxed, undid that and relaxed again, and kept any form that was over 0.04 eV lower with no O–O or metal–metal bond. A wider search can still find lower ones. A sputtered or ALD film isn't made so, and its structure may differ.", "known_errors": "At 14 sites of seven such defects in two compositions, r²SCAN's search was repeated with about twice the starts and paths. Two, of F and Cl in an O's place, found lower starts and hadn't ended. Of the others' 14 lowest barriers, eight stayed within 0.05 eV, and six fell, by 3 to 23%, so a lower hop is often missed. Converged again in cells four times as large, in r²SCAN at the lower cutoff, 13 barriers moved by 0.06 eV (root mean square; 4% of their mean), and one of them by about 20%. Another, which moves 26 atoms, didn't converge there. At the same structures, 94 r²SCAN barriers, none of them O₂'s, differed in VASP by 0.05 eV (root mean square; 4% of their mean), and the oxide ion's by 9%. Against the RPA at the same structures, 131 barriers of F, Cl, N₂ and the oxide ion differed by 8% in r²SCAN, 4% in HSE06, 5% in DD-PBE0 and 14% in HISS (root mean squares, over their mean of 1.3 eV). These defects' prefactors weren't tested, and nor was the harmonic approximation.", "lab_check": "We know of no measured barrier or rate that is surely this defect's, so these values are unchecked.", "cell": {"atoms": "In24 Ga24 Zn24 O96", "side_Å": 12.84, "film's_density_g/cm³": 5.84}, "site": "cell 5, site 96, an O that was chosen at random, apart from its cell's others", "charges": [{"charge": "−1", "start": {"it_is": "a fluoride ion", "its_anions": [{"atom": "F", "its_metals_(and_how_many_O_each_has)": "Ga at 1.93 Å (3 O), Zn at 2.01 Å (3 O), Zn at 2.29 Å (4 O)", "Bader_charge_e": -0.8}]}, "search": "21 relaxations at neighbouring places, 28 NEBs and 31 saddles, some of which may be the same", "hops": [{"hop": "F moves to another place", "its_move_Å": 4.2, "its_metals": {"kept": "none", "lost": "GaZn2", "gained": "InZn2"}, "saddles_on_the_way": 1, "film's_change": {"furthest_move": "F by 4.20 Å", "move_over_0.5_Å": "1 F, 1 O and 1 Ga", "bonds_broken": "2 In–O", "bonds_made": "1 In–O and 1 Ga–O"}, "saddle": {"its_unstable_mode_moves_most": "F", "its_anions": [{"atom": "F", "its_metals_(and_how_many_O_each_has)": "In at 2.11 Å (5 O), Zn at 2.45 Å (4 O), In at 2.51 Å (6 O)", "Bader_charge_e": -0.81}], "atoms_within_3.5_Å_of_the_moving_F_xyz": "F 0.00 0.00 0.00; In -1.54 -1.44 0.00; Ga 0.63 2.25 0.56; O 0.76 1.93 -1.27; Zn 1.72 0.29 -1.73; In -1.00 0.90 -2.12; O -0.67 -1.35 -2.04; O 0.45 1.38 2.19; O -1.69 -0.83 2.01; O -0.13 -3.14 0.06; O -2.98 -0.22 -1.04; Ga -0.60 0.12 3.11; O 2.17 -1.59 -1.98; Zn 1.53 -2.86 1.16", "imaginary_wavenumber_cm⁻¹": 102}, "end": {"it_is": "a fluoride ion", "its_anions": [{"atom": "F", "its_metals_(and_how_many_O_each_has)": "Zn at 2.04 Å (4 O), Zn at 2.17 Å (4 O), In at 2.35 Å (5 O)", "Bader_charge_e": -0.8}]}, "end_over_the_start_eV": {"r²SCAN": 0.82, "HSE06": 0.89, "DD-PBE0": 0.9, "HISS": 0.95, "HSE06, relaxed": 0.89}, "barrier_eV": {"r²SCAN": 1.39, "HSE06": 1.54, "DD-PBE0": 1.57, "HISS": 1.72, "HSE06, relaxed": 1.54}, "barrier's_range_across_methods": {"eV": 0.33, "percent_of_their_mean": 21}, "zero-point_change_eV": -0.05, "rates": {"100 °C": {"prefactor_THz": 70.0, "log10_of_the_rate_per_second": {"r²SCAN": -5.0, "HSE06": -6.9, "DD-PBE0": -7.3, "HISS": -9.4, "HSE06, relaxed": -6.9}, "range_in_decades": 4.5}, "250 °C": {"prefactor_THz": 58.0, "log10_of_the_rate_per_second": {"r²SCAN": 0.4, "HSE06": -1.0, "DD-PBE0": -1.3, "HISS": -2.8, "HSE06, relaxed": -1.0}, "range_in_decades": 3.2}, "400 °C": {"prefactor_THz": 54.0, "log10_of_the_rate_per_second": {"r²SCAN": 3.3, "HSE06": 2.2, "DD-PBE0": 2.0, "HISS": 0.8, "HSE06, relaxed": 2.2}, "range_in_decades": 2.5}}}, {"hop": "F moves to another place", "its_move_Å": 4.71, "its_metals": {"kept": "none", "lost": "GaZn2", "gained": "In2"}, "saddles_on_the_way": 2, "film's_change": {"furthest_move": "F by 4.71 Å", "move_over_0.5_Å": "1 F, 1 Ga and 1 O", "bonds_broken": "2 In–O", "bonds_made": "1 In–O and 1 Ga–O"}, "saddle": {"its_unstable_mode_moves_most": "F", "its_anions": [{"atom": "F", "its_metals_(and_how_many_O_each_has)": "Zn at 1.94 Å (4 O), In at 2.28 Å (5 O), Zn at 2.48 Å (3 O)", "Bader_charge_e": -0.79}], "atoms_within_3.5_Å_of_the_moving_F_xyz": "F 0.00 0.00 0.00; Zn 0.71 -1.67 0.69; In -0.58 2.07 -0.75; O 1.14 2.09 0.35; O -1.13 0.51 -2.11; Zn 0.50 -0.46 -2.39; O -0.71 -2.32 -0.67; Ga -1.94 -1.21 -1.47; O -1.30 -0.92 2.55; O 2.19 -0.89 1.96; O -3.29 -0.77 -0.34", "imaginary_wavenumber_cm⁻¹": 148}, "end": {"it_is": "a fluoride ion", "its_anions": [{"atom": "F", "its_metals_(and_how_many_O_each_has)": "In at 2.10 Å (5 O), In at 2.23 Å (4 O)", "Bader_charge_e": -0.8}]}, "end_over_the_start_eV": {"r²SCAN": 0.27, "HSE06": 0.38, "DD-PBE0": 0.39, "HISS": 0.48, "HSE06, relaxed": 0.38}, "barrier_eV": {"r²SCAN": 1.53, "HSE06": 1.66, "DD-PBE0": 1.68, "HISS": 1.86, "HSE06, relaxed": 1.67}, "barrier's_range_across_methods": {"eV": 0.34, "percent_of_their_mean": 20}, "zero-point_change_eV": -0.04, "rates": {"100 °C": {"prefactor_THz": 3.3, "log10_of_the_rate_per_second": {"r²SCAN": -8.1, "HSE06": -9.9, "DD-PBE0": -10.2, "HISS": -12.7, "HSE06, relaxed": -10.0}, "range_in_decades": 4.6}, "250 °C": {"prefactor_THz": 2.7, "log10_of_the_rate_per_second": {"r²SCAN": -2.3, "HSE06": -3.6, "DD-PBE0": -3.8, "HISS": -5.5, "HSE06, relaxed": -3.6}, "range_in_decades": 3.3}, "400 °C": {"prefactor_THz": 2.5, "log10_of_the_rate_per_second": {"r²SCAN": 1.0, "HSE06": 0.0, "DD-PBE0": -0.2, "HISS": -1.6, "HSE06, relaxed": -0.1}, "range_in_decades": 2.5}}}], "barriers_of_the_other_hops_that_were_found,_in_r²SCAN_at_the_lower_cutoff_eV": [1.6, 2.18, 2.26, 2.27]}], "note_on_the_runs": "A run of rough relaxations has up to four, with the time of all and the steps of the longest.", "run_times": ["rough r²SCAN relaxations of a search, in our DFT code, 6 runs (169 atoms): 169 to 1,091 s each on 4 vCPUs (AMD EPYC, Intel Xeon).", "rough r²SCAN bands, with their saddles and descents, in our DFT code, 28 runs (169 atoms): 442 to 6,535 s each on 4 vCPUs (AMD EPYC, AMD EPYC 9755, Intel Xeon).", "r²SCAN saddle search and single point, in our DFT code, 2 runs (169 atoms): 519 to 758 s each on 8 vCPUs (Intel Xeon).", "single points in HSE06, DD-PBE0, HISS, with the search for lower states, in our DFT code, 4 runs (169 atoms): 55 to 66 s each on one H100.", "HSE06 saddle search and single point, in our DFT code, 2 runs (169 atoms): 30 to 32 s each on one H100.", "r²SCAN relaxation and single point, in our DFT code, 2 runs (169 atoms): 433 to 484 s each on 8 vCPUs (Intel Xeon).", "HSE06 relaxation and single point, in our DFT code, 2 runs (169 atoms): 21 to 44 s each on one H100.", "the whole cell's rough r²SCAN force constants, by finite differences, in our DFT code, 3 runs (169 atoms): 205 to 229 s each on one H100."]}